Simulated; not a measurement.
{"formula": "Mg6ZrO8", "space_group": "Fm-3m", "property": "infrared spectrum", "method": {"name": "r²SCAN, from the harmonic vibrations at Γ and the Born charges", "program": "dft", "known_error": "In our tests of r²SCAN on 200 measured infrared and Raman lines of 41 crystals, half of the frequencies were within 1.6% and nine in ten within 7%, soft ones worst, but no intensity was compared with a measurement."}, "notes": ["By symmetry, the optical modes are A1g + Eg + 2T2g, seen in Raman spectra alone; 6T1u, seen in infrared spectra alone; and A2u + Eu + T1g + 3T2u, seen in neither.", "Only a few kinds of bond are examined in naming a mode's motion, so it may also stretch others.", "The lines are at their harmonic, transverse frequencies. Stability away from Γ wasn't calculated. Intensities are areas, averaged over directions and for a mole of the formula as it's written. A relative one has the largest as 100, and is null where symmetry forbids the line. Only the main shares of the kinetic energy are given.", "The remaining notes are on the crystal's structure and ground state.", "The gap in r²SCAN is typically 20 to 30% too narrow, by our tests."], "values": {"infrared_active_lines": 6, "strongest_line_cm-1": 336, "its_intensity_km_per_mol": 8073, "total_intensity_km_per_mol": 9896, "highest_polar_longitudinal_frequency_cm-1": 710, "lines": [{"frequency_cm-1": 160, "symmetry": "T2u", "relative_intensity": null, "raman_active": false, "kinetic_energy": "Mg 97%"}, {"frequency_cm-1": 174, "symmetry": "T1u", "relative_intensity": 2, "raman_active": false, "kinetic_energy": "Zr 52%, Mg 38%"}, {"frequency_cm-1": 248, "symmetry": "Eu", "relative_intensity": null, "raman_active": false, "kinetic_energy": "Mg 100%"}, {"frequency_cm-1": 283, "symmetry": "T1g", "relative_intensity": null, "raman_active": false, "kinetic_energy": "O 100%", "motion": "stretches Mg–O"}, {"frequency_cm-1": 316, "symmetry": "T2u", "relative_intensity": null, "raman_active": false, "kinetic_energy": "Mg 78%, O 22%"}, {"frequency_cm-1": 326, "symmetry": "T2g", "relative_intensity": null, "raman_active": true, "kinetic_energy": "O 100%", "motion": "stretches Mg–O"}, {"frequency_cm-1": 336, "symmetry": "T1u", "relative_intensity": 100, "raman_active": false, "kinetic_energy": "O 59%, Mg 41%", "motion": "stretches Mg–O"}, {"frequency_cm-1": 343, "symmetry": "T1u", "relative_intensity": 2, "raman_active": false, "kinetic_energy": "Mg 96%"}, {"frequency_cm-1": 355, "symmetry": "T2u", "relative_intensity": null, "raman_active": false, "kinetic_energy": "O 76%, Mg 24%", "motion": "stretches Mg–O"}, {"frequency_cm-1": 414, "symmetry": "T1u", "relative_intensity": 2, "raman_active": false, "kinetic_energy": "O 65%, Mg 34%", "motion": "stretches Mg–O"}, {"frequency_cm-1": 500, "symmetry": "T1u", "relative_intensity": 0, "raman_active": false, "kinetic_energy": "O 58%, Mg 36%"}, {"frequency_cm-1": 524, "symmetry": "A2u", "relative_intensity": null, "raman_active": false, "kinetic_energy": "Mg 100%"}, {"frequency_cm-1": 531, "symmetry": "T2g", "relative_intensity": null, "raman_active": true, "kinetic_energy": "O 100%", "motion": "stretches Mg–O"}, {"frequency_cm-1": 536, "symmetry": "Eg", "relative_intensity": null, "raman_active": true, "kinetic_energy": "O 100%", "motion": "stretches Zr–O"}, {"frequency_cm-1": 588, "symmetry": "T1u", "relative_intensity": 15, "raman_active": false, "kinetic_energy": "O 69%, Mg 16%, Zr 15%", "motion": "stretches Zr–O"}, {"frequency_cm-1": 689, "symmetry": "A1g", "relative_intensity": null, "raman_active": true, "kinetic_energy": "O 100%", "motion": "stretches Zr–O"}]}, "structure": {"cell": {"a": 8.577}, "sites": [["Mg", "24d", 0, 0.25, 0.25], ["Zr", "4a", 0, 0, 0], ["O", "8c", 0.25, 0.25, 0.25], ["O", "24e", 0.2404, 0, 0]], "relaxed_in": "r²SCAN", "starting_structure": "a guess, made by putting other elements into a structure that a learned potential had relaxed, and scaling its cell"}, "ground_state": {"method": "r²SCAN", "program": "dft", "energy_above_hull_meV_per_atom": 139, "magnetic_order": "none"}, "notes_on_the_results": {"notes": ["The Born charges, as means over directions and each element's atoms, are 2.01 for Mg, 4.34 for Zr and −2.05 for O. A line's dipole needn't follow from the mean Born charges, since their principal values run from 1.46 to 2.57 for Mg. A flat surface's strongest phonon polariton, at which the permittivity is −1, lies at 664 cm⁻¹."]}, "run_times": {"this_property": ["r²SCAN DFPT Γ-point phonons, permittivity and Born charges with their ground state (15 atoms, 4×4×4 k-mesh, further k-points of its own for the field's response): 17 s on 16 vCPUs (AMD EPYC)."]}}